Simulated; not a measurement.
{"material": "Pm-3m RbHgF₃(110) on F-43m AlAs(110)", "family": "junctions of semiconductors and insulators", "design": {"substrate": "AlAs", "film": "RbHgF3", "fit": 1}, "method": "One abrupt interface between two stoichiometric slabs in vacuum, at 0 K, with the film strained to the substrate. Indices are on the axes of each space group's standard setting. Each crystal was relaxed beforehand in r²SCAN+rVV10 in VASP. The learned potential PET-MAD ranked its faces and endings, and with D3 chose the arrangement, and but for magnetic metals and some other magnets set the film's thinning and inner displacements and each slab's far face, which DFT holds as they are. r²SCAN+rVV10 in our DFT code (PAW, 480 eV, dipole correction) relaxed up to 6 Å on each side of the interface, and the same atoms of each slab alone, for up to three pairs of endings. The values are those of the pair with the highest work of separation less the cost of its two cuts, which is the potential's less what the bare slabs gain in DFT. Band edges are those of the unstrained bulk crystals in HSE06, plus any spin–orbit shift from r²SCAN in VASP, lined up by the atoms' potentials in each slab's middle, and followed to the interface along any field there.", "check_against_measurements": {"summary": "The valence offsets were compared with published measurements on 103 pairs, whatever face was measured, and the conduction offsets on 40, many of them derived from measured gaps. They were 0.91 and 0.93 eV off (root mean square). Half of the valence offsets were within 0.38 eV, but 19 missed by over 1 eV, and the worst by 3.9 eV. Sorted afterwards, those with a face that is said to be made neutral by a partly filled plane, or with a warning of a field, did no better than predicting no change, and those with a gap of over 6 eV were about 1.2 eV off. The work and the dipole are unchecked. About a fifth of the library was added after this comparison: most of its magnets, ordered alloys and semimetals, every crystal of over 24 atoms, and those with Pr, Nd or a noble gas.", "properties": {"valence offset": {"bar": "missed, with a mean error in a change of 0.92 eV, against a bar of 0.35 and 1.76 for predicting no change", "least_change_taken_as_resolved": "0.95 eV"}, "conduction offset": {"bar": "missed, with a mean error in a change of 0.70 eV, against a bar of 0.35 and 1.42 for predicting no change", "least_change_taken_as_resolved": "0.95 eV"}}}, "known_limit": "Our DFT code often warns that a k-mesh, which is shifted off Γ, lacks the crystal's symmetry. For 107 bulk crystals with that warning, the HSE06 gaps were within 0.1 eV of VASP's. Its effect on the slabs is untested.", "warnings": ["Nothing tests how far the two crystals would react in time, or whether this interface could be grown. Other faces, endings or oxygen contents can give very different values."], "caution": "Some of these results are doubtful; see the notes after them.", "substrate": {"formula": "AlAs", "space_group": "F-43m", "lattice_lengths_A": [5.667, 5.667, 5.667], "face": "(110)", "cells_in_the_ending": 1, "outer_planes_before_relaxing": "AlAs, AlAs at 2.0 Å", "on_the_relaxed_bare_face": "each element's outermost atom lies at a depth of 0.0 Å for As and 0.7 Å for Al", "hse06_gap_eV": 1.98, "r2scan_rvv10_gap_without_spin_orbit_coupling_eV": 1.76, "spin_orbit_coupling_included": true, "bare_ionisation_energy_eV": 5.74, "bare_electron_affinity_eV": 3.76}, "film": {"formula": "RbHgF3", "space_group": "Pm-3m", "lattice_lengths_A": [4.53, 4.53, 4.53], "face": "(110)", "cells_in_the_ending": 1, "outer_planes_before_relaxing": "F, RbHgF at 1.6 Å (the cut goes through a plane of F₂, and leaves it partly filled, with F)", "on_the_relaxed_bare_face": "each element's outermost atom lies at a depth of 0.0 Å for F, 1.1 Å for Hg and 1.2 Å for Rb", "note": "The lattice lengths are the unstrained crystal's, and the bare levels the strained film's.", "hse06_gap_eV": 2.22, "r2scan_rvv10_gap_without_spin_orbit_coupling_eV": 1.08, "spin_orbit_coupling_included": true, "bare_ionisation_energy_eV": 7.27, "bare_electron_affinity_eV": 5.05}, "fit": "3 cells of RbHgF₃(110) on 4 of AlAs(110), with [1-11] along [1-10], in 90.8 Å² and 177 atoms; the film is strained by +2.2% and +2.2% in the plane and −2.6% along its normal", "values": {"valence_offset_eV": -1.17, "conduction_offset_eV": -0.92, "work_of_separation_J_per_m2": 2.08, "shortest_distance_across_A": 1.69, "interface_dipole_eV": 0.36, "alignment": "staggered (type II), with the lower conduction edge in RbHgF₃ and the higher valence edge in AlAs"}, "standard_errors": {}, "definitions": {"valence_offset_eV": "The film's valence edge less the substrate's.", "conduction_offset_eV": "The film's conduction edge less the substrate's.", "work_of_separation_J_per_m2": "The energy to part the interface into two relaxed slabs, with the film still strained.", "shortest_distance_across_A": "The shortest distance between an atom of the substrate and one of the film.", "interface_dipole_eV": "How far joining raises the film's levels against the substrate's, from where a common vacuum level puts them."}, "search": ["the learned potential PET-MAD, with D3's dispersion, relaxed 32 placings, and has a work of separation of 2.07 J/m² for this one", "AlAs ends, before relaxing and in one cell of its face, in AlAs, AlAs at 2.0 Å", "RbHgF₃ ends, before relaxing and in one cell of its face, in F, RbHgF at 1.6 Å (the cut goes through a plane of F₂, and leaves it partly filled, with F)"], "other_endings": [], "bonding": "shortest distance across 1.69 Å (F–Al, the film's atom first); contacts within 1.17 times their covalent radii and 0.7 Å of both atoms' shortest: F–Al 4.4 per nm² at 1.69–1.70 Å, Hg–As 3.3 per nm² at 2.49–2.50 Å, Rb–As 1.1 per nm² at 3.35 Å", "structure": {"cell_A": [[8.015, 0.0, 0.0], [0.0, 11.334, 0.0], [0.0, 0.0, 51.84]], "symbols": "Al As Al As Al As Al As Al As Al As Al As Al As Al As Al As Al As Al As Al As Al As Al As Al As Al As Al As Al As Al As Al As Al As Al As Al As Al As Al As Al As Al As Al As Al As Al As Al As Al As Al As Al As Al As F Rb Hg F F F Rb Hg F F F Rb Hg F F F Rb Hg F F F Rb Hg F F F Rb Hg F F F Rb Hg F F F Rb Hg F F F Rb Hg F F F Rb Hg F F F Rb Hg F F F Rb Hg F F F Rb Hg F F F Rb Hg F F F Rb Hg F F F Rb Hg F F F Rb Hg F F F Rb Hg F F F Rb Hg F F F Rb Hg F F F Rb Hg F F", "substrate_atoms": 72, "positions_from_the_learned_potential_A": [[8.01, 10.91, 7.34], [2.0, 4.08, 6.66], [2.0, 2.85, 8.78], [8.01, 1.43, 8.9], [0.0, 11.32, 10.9], [2.0, 4.22, 10.86], [2.0, 2.83, 12.88], [0.0, 1.42, 12.88], [0.0, 0.0, 14.88], [2.0, 4.25, 14.88], [2.0, 2.83, 16.89], [0.0, 1.42, 16.89], [0.01, 0.02, 18.89], [2.0, 4.23, 18.88], [2.02, 2.92, 20.96], [0.0, 1.49, 20.84], [0.01, 0.04, 22.76], [2.08, 4.15, 23.02], [8.01, 5.24, 7.34], [2.0, 9.75, 6.66], [2.0, 8.52, 8.78], [8.01, 7.09, 8.9], [0.0, 5.65, 10.9], [2.0, 9.89, 10.86], [2.0, 8.5, 12.88], [0.0, 7.08, 12.88], [0.0, 5.67, 14.88], [2.0, 9.92, 14.88], [2.0, 8.5, 16.89], [0.0, 7.08, 16.89], [0.01, 5.64, 18.87], [1.99, 9.9, 18.94], [1.96, 8.4, 20.92], [7.99, 6.98, 20.91], [0.13, 5.55, 22.94], [2.01, 9.99, 22.85], [4.0, 10.91, 7.34], [6.01, 4.08, 6.66], [6.01, 2.85, 8.78], [4.01, 1.43, 8.9], [4.01, 11.32, 10.9], [6.01, 4.22, 10.86], [6.01, 2.83, 12.88], [4.01, 1.42, 12.88], [4.01, 0.0, 14.88], [6.01, 4.25, 14.88], [6.01, 2.83, 16.89], [4.01, 1.42, 16.89], [4.0, 11.32, 18.87], [6.01, 4.24, 18.92], [5.99, 2.84, 20.97], [4.01, 1.44, 20.82], [4.03, 11.3, 22.72], [6.0, 4.29, 23.0], [4.0, 5.24, 7.34], [6.01, 9.75, 6.66], [6.01, 8.52, 8.78], [4.01, 7.09, 8.9], [4.01, 5.65, 10.9], [6.01, 9.89, 10.86], [6.01, 8.5, 12.88], [4.01, 7.08, 12.88], [4.01, 5.67, 14.88], [6.01, 9.92, 14.88], [6.01, 8.5, 16.89], [4.01, 7.08, 16.89], [4.0, 5.64, 18.84], [6.02, 9.92, 18.88], [6.03, 8.43, 20.82], [4.0, 7.08, 20.78], [3.96, 5.64, 22.73], [6.06, 9.87, 22.8], [3.47, 9.73, 45.18], [5.75, 10.95, 43.95], [2.05, 10.74, 44.06], [0.69, 8.87, 43.59], [0.45, 0.53, 43.22], [3.41, 9.78, 42.26], [0.97, 8.66, 40.83], [7.61, 1.14, 41.07], [6.39, 10.5, 40.94], [3.56, 9.66, 39.47], [0.89, 0.22, 39.47], [6.23, 10.61, 37.91], [2.23, 10.61, 37.91], [0.89, 8.72, 37.91], [0.89, 0.22, 36.35], [3.56, 9.66, 36.35], [0.89, 8.72, 34.79], [7.57, 1.16, 34.79], [6.23, 10.61, 34.79], [3.56, 9.66, 33.23], [0.89, 0.22, 33.23], [6.23, 10.61, 31.67], [2.23, 10.61, 31.67], [0.89, 8.72, 31.67], [0.89, 0.22, 30.11], [3.56, 9.66, 30.11], [0.83, 8.79, 28.87], [7.66, 1.22, 28.57], [6.23, 10.59, 28.65], [3.66, 9.63, 26.69], [1.27, 0.13, 27.04], [5.8, 0.08, 26.09], [1.82, 10.24, 25.33], [0.12, 8.93, 26.17], [4.08, 0.93, 24.1], [6.14, 2.18, 45.18], [0.41, 3.4, 43.95], [4.72, 3.18, 44.06], [3.36, 1.31, 43.59], [3.13, 4.31, 43.22], [6.08, 2.22, 42.26], [3.64, 1.1, 40.83], [2.26, 4.92, 41.07], [1.04, 2.94, 40.94], [6.23, 2.11, 39.47], [3.56, 4.0, 39.47], [0.89, 3.05, 37.91], [4.9, 3.05, 37.91], [3.56, 1.16, 37.91], [3.56, 4.0, 36.35], [6.23, 2.11, 36.35], [3.56, 1.16, 34.79], [2.23, 4.94, 34.79], [0.89, 3.05, 34.79], [6.23, 2.11, 33.23], [3.56, 4.0, 33.23], [0.89, 3.05, 31.67], [4.9, 3.05, 31.67], [3.56, 1.16, 31.67], [3.56, 4.0, 30.11], [6.23, 2.11, 30.11], [3.51, 1.04, 28.89], [2.33, 4.89, 28.54], [1.29, 2.79, 28.83], [6.82, 2.46, 26.91], [3.91, 4.78, 26.7], [1.39, 2.75, 26.0], [5.08, 3.42, 25.16], [4.05, 2.09, 26.47], [7.91, 0.94, 24.21], [0.79, 5.95, 45.18], [3.08, 7.17, 43.95], [7.39, 6.96, 44.06], [6.03, 5.09, 43.59], [5.8, 8.09, 43.22], [0.73, 6.0, 42.26], [6.31, 4.88, 40.83], [4.93, 8.69, 41.07], [3.72, 6.72, 40.94], [0.89, 5.89, 39.47], [6.23, 7.77, 39.47], [3.56, 6.83, 37.91], [7.57, 6.83, 37.91], [6.23, 4.94, 37.91], [6.23, 7.77, 36.35], [0.89, 5.89, 36.35], [6.23, 4.94, 34.79], [4.9, 8.72, 34.79], [3.56, 6.83, 34.79], [0.89, 5.89, 33.23], [6.23, 7.77, 33.23], [3.56, 6.83, 31.67], [7.57, 6.83, 31.67], [6.23, 4.94, 31.67], [6.23, 7.77, 30.11], [0.89, 5.89, 30.11], [6.32, 4.97, 28.5], [4.88, 8.68, 28.47], [3.29, 7.07, 28.71], [0.75, 5.24, 27.08], [5.73, 7.44, 26.62], [2.43, 7.01, 26.01], [6.21, 8.41, 24.81], [4.08, 6.81, 23.97], [0.12, 6.68, 24.2]], "relaxed_positions_A": [[8.01, 10.91, 7.34], [2.0, 4.08, 6.66], [2.0, 2.85, 8.78], [8.01, 1.43, 8.9], [0.0, 11.32, 10.9], [2.0, 4.22, 10.86], [2.0, 2.83, 12.88], [0.0, 1.42, 12.88], [0.0, 0.0, 14.88], [2.0, 4.25, 14.88], [2.0, 2.83, 16.89], [0.0, 1.42, 16.89], [0.01, 0.02, 18.9], [2.0, 4.23, 18.89], [2.02, 2.93, 20.98], [0.01, 1.5, 20.86], [-0.01, 0.06, 22.79], [2.1, 4.17, 23.05], [8.01, 5.24, 7.34], [2.0, 9.75, 6.66], [2.0, 8.52, 8.78], [8.01, 7.09, 8.9], [0.0, 5.65, 10.9], [2.0, 9.89, 10.86], [2.0, 8.5, 12.88], [0.0, 7.08, 12.88], [0.0, 5.67, 14.88], [2.0, 9.92, 14.88], [2.0, 8.5, 16.89], [0.0, 7.08, 16.89], [0.01, 5.65, 18.88], [1.99, 9.91, 18.95], [1.96, 8.4, 20.92], [7.99, 6.99, 20.93], [0.14, 5.57, 22.96], [1.99, 10.0, 22.86], [4.0, 10.91, 7.34], [6.01, 4.08, 6.66], [6.01, 2.85, 8.78], [4.01, 1.43, 8.9], [4.01, 11.32, 10.9], [6.01, 4.22, 10.86], [6.01, 2.83, 12.88], [4.01, 1.42, 12.88], [4.01, 0.0, 14.88], [6.01, 4.25, 14.88], [6.01, 2.83, 16.89], [4.01, 1.42, 16.89], [4.0, 11.33, 18.88], [6.01, 4.25, 18.92], [6.0, 2.85, 20.96], [4.01, 1.45, 20.84], [4.01, 11.32, 22.76], [6.0, 4.31, 22.99], [4.0, 5.24, 7.34], [6.01, 9.75, 6.66], [6.01, 8.52, 8.78], [4.01, 7.09, 8.9], [4.01, 5.65, 10.9], [6.01, 9.89, 10.86], [6.01, 8.5, 12.88], [4.01, 7.08, 12.88], [4.01, 5.67, 14.88], [6.01, 9.92, 14.88], [6.01, 8.5, 16.89], [4.01, 7.08, 16.89], [3.99, 5.64, 18.85], [6.02, 9.93, 18.89], [6.03, 8.44, 20.83], [4.0, 7.09, 20.8], [3.97, 5.67, 22.76], [6.04, 9.88, 22.81], [3.49, 9.7, 45.16], [5.78, 10.92, 43.93], [2.07, 10.71, 44.04], [0.72, 8.83, 43.56], [0.48, 0.5, 43.2], [3.43, 9.74, 42.24], [0.99, 8.62, 40.81], [7.63, 1.1, 41.05], [6.42, 10.47, 40.92], [3.59, 9.63, 39.44], [0.92, 0.18, 39.44], [6.26, 10.57, 37.88], [2.25, 10.57, 37.88], [0.92, 8.68, 37.88], [0.92, 0.18, 36.32], [3.59, 9.63, 36.32], [0.92, 8.68, 34.76], [7.6, 1.13, 34.76], [6.26, 10.57, 34.76], [3.59, 9.63, 33.2], [0.92, 0.18, 33.2], [6.26, 10.57, 31.64], [2.25, 10.57, 31.64], [0.92, 8.68, 31.64], [0.92, 0.18, 30.09], [3.59, 9.63, 30.09], [0.86, 8.77, 28.85], [7.69, 1.18, 28.55], [6.25, 10.57, 28.69], [3.65, 9.65, 26.79], [1.28, 0.09, 27.08], [5.83, 0.07, 26.1], [1.8, 10.2, 25.34], [0.07, 8.96, 26.24], [4.05, 0.92, 24.16], [6.17, 2.14, 45.16], [0.44, 3.36, 43.93], [4.74, 3.15, 44.04], [3.39, 1.27, 43.56], [3.15, 4.28, 43.2], [6.11, 2.18, 42.24], [3.67, 1.07, 40.81], [2.29, 4.88, 41.05], [1.07, 2.91, 40.92], [6.26, 2.07, 39.44], [3.59, 3.96, 39.44], [0.92, 3.02, 37.88], [4.93, 3.02, 37.88], [3.59, 1.13, 37.88], [3.59, 3.96, 36.32], [6.26, 2.07, 36.32], [3.59, 1.13, 34.76], [2.25, 4.91, 34.76], [0.92, 3.02, 34.76], [6.26, 2.07, 33.2], [3.59, 3.96, 33.2], [0.92, 3.02, 31.64], [4.93, 3.02, 31.64], [3.59, 1.13, 31.64], [3.59, 3.96, 30.09], [6.26, 2.07, 30.09], [3.53, 0.98, 28.86], [2.35, 4.85, 28.51], [1.32, 2.75, 28.84], [6.86, 2.43, 26.96], [3.88, 4.78, 26.72], [1.42, 2.71, 25.99], [5.07, 3.39, 25.12], [4.09, 2.11, 26.51], [7.89, 0.94, 24.24], [0.82, 5.92, 45.16], [3.11, 7.14, 43.93], [7.42, 6.93, 44.04], [6.06, 5.05, 43.56], [5.83, 8.05, 43.2], [0.76, 5.96, 42.24], [6.34, 4.85, 40.81], [4.96, 8.66, 41.05], [3.74, 6.69, 40.92], [0.92, 5.85, 39.44], [6.26, 7.74, 39.44], [3.59, 6.8, 37.88], [7.6, 6.8, 37.88], [6.26, 4.91, 37.88], [6.26, 7.74, 36.32], [0.92, 5.85, 36.32], [6.26, 4.91, 34.76], [4.93, 8.68, 34.76], [3.59, 6.8, 34.76], [0.92, 5.85, 33.2], [6.26, 7.74, 33.2], [3.59, 6.8, 31.64], [7.6, 6.8, 31.64], [6.26, 4.91, 31.64], [6.26, 7.74, 30.09], [0.92, 5.85, 30.09], [6.31, 4.97, 28.41], [4.91, 8.65, 28.45], [3.32, 7.04, 28.74], [0.75, 5.2, 27.08], [5.73, 7.41, 26.64], [2.42, 7.01, 26.02], [6.23, 8.4, 24.81], [4.1, 6.82, 24.01], [0.11, 6.69, 24.24]], "largest_force_eV_per_A": 0.043}, "notes_on_the_results": {"warnings": ["RbHgF₃'s bare levels, and so the dipole, are those of its partly filled plane, and may be far from a real surface's. So may the line-up, where the crystals hardly bond.", "The joined cell has rearranged, moving an atom of F in RbHgF₃ by 3.2 Å, and another search could end elsewhere.", "The crystals have begun to react or mix, and the values include that. These atoms have lost at least half of their shortest bonds to their own crystal, and are bonded to the other: 2 F of RbHgF₃ (from Hg to Al)."]}, "run_times": ["structure search with the learned potential PET-MAD and D3 (177 atoms): 696 s on 16 vCPUs (AMD EPYC).", "r²SCAN+rVV10 potentials and edges of a bulk crystal in our DFT code, 2 runs (2 to 5 atoms): 4 s each on 16 vCPUs (AMD EPYC).", "HSE06 band edges of a bulk crystal in our DFT code, 2 runs (2 to 5 atoms): 5 to 6 s each on 16 vCPUs (AMD EPYC).", "r²SCAN+rVV10 relaxation of a slab in our DFT code, 3 runs (72 to 177 atoms): 38 to 449 s each on 16 vCPUs (AMD EPYC, Intel Xeon).", "r²SCAN+rVV10 single point of a slab in our DFT code, 3 runs (72 to 177 atoms): 108 to 235 s each on 16 vCPUs (AMD EPYC, Intel Xeon)."]}